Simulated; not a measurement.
{"formula": "Sc5Ir2In4", "space_group": "Pbam", "property": "orbital make-up of the electronic states", "method": {"name": "r²SCAN, with Löwdin's projections of the states", "program": "our DFT code", "known_error": "In our tests on 61 crystals, our DFT code and VASP agreed within 0.05 eV on a centre and 1 point on a share nine times in ten, but another choice of orbitals often changes a share by 10 to 60% of itself, and typically moves a centre by 0.1 eV, or by 0.3 for an early metal's d and 0.7 for a metal's p."}, "notes": ["Our DFT code projects the states on free atoms' orbitals, made orthogonal by Löwdin's method, and our own script averages over energy, so counts and shares are approximate.", "A shell's centre is the mean energy of the middle 80% of its filled states, over all its element's atoms, and its marks are the means around their 10% and 90% points. Its count includes its share of the bonds, so a formally empty shell has one too.", "Energies are from the Fermi level, and states are counted down to −12 eV, or −17 for Sc 3d, In 5s and In 5p. A shell may have gaps between its marks, so its centre is a mean and needn't be a level. Weight in a distant band can pull a mark far out, and the centre too.", "Densities of states are of both spins, and are converged to about 5%, except beside narrow peaks and in dips. Those at the Fermi level are averaged over about 0.1 eV, so beside a steep edge they take in its tail.", "The rest of the states lies in shells that aren't named, such as most elements' outer s, or in no orbital, as between the atoms. Most metals' empty p shells aren't projected on, so their neighbours' counts and shares take in part of that weight.", "The d shell of Sc is wide enough to take in part of the neighbours' states, so its weight in the filled states and at the Fermi level can be too high.", "These states are calculated without spin–orbit coupling, which would split In 5p and Ir 5d."], "values": {"filled_shells": {"Sc 3d": {"electrons_per_atom": 1.8, "centre_eV": -1.99, "lower_mark_eV": -4.7, "upper_mark_eV": -0.3}, "Ir 5d": {"electrons_per_atom": 8.1, "centre_eV": -2.73, "lower_mark_eV": -3.8, "upper_mark_eV": -1.5}, "In 5s": {"electrons_per_atom": 1.2, "centre_eV": -5.97, "lower_mark_eV": -8.0, "upper_mark_eV": -2.4}, "In 5p": {"electrons_per_atom": 2.5, "centre_eV": -2.62, "lower_mark_eV": -6.0, "upper_mark_eV": -0.6}}, "states_at_the_fermi_level_per_eV_per_atom": 0.44, "mean_states_per_eV_per_atom_in_ranges_from_the_fermi_level": {"−1.5 to 0 eV": 0.62, "−0.3 to 0 eV": 0.44, "0 to 0.3 eV": 0.55, "0 to 1.5 eV": 0.54}, "shares_at_the_fermi_level_percent": {"Sc 3d": 57, "In 5p": 25, "Ir 5d": 7, "In 5s": 2, "the rest": 9}, "states_at_the_fermi_level_per_eV_per_atom_of_its_element": {"Sc 3d": 0.55, "Ir 5d": 0.18, "In 5s": 0.024, "In 5p": 0.31}}, "structure": {"cell": {"a": 7.759, "b": 17.701, "c": 3.28}, "sites": [["Sc", "2a", 0, 0, 0], ["Sc", "4g", 0.1243, 0.4155, 0], ["Sc", "4g", 0.2484, 0.7224, 0], ["Ir", "4h", 0.0336, 0.3056, 0.5], ["In", "4h", 0.0693, 0.8513, 0.5], ["In", "4h", 0.2053, 0.568, 0.5]], "relaxed_in": "r²SCAN", "starting_structure": "a guess, made by putting other elements into another crystal's structure, and relaxing or resizing it with learned potentials"}, "ground_state": {"method": "r²SCAN", "program": "our DFT code", "energy_above_hull_meV_per_atom": 0, "magnetic_order": "none"}, "notes_on_the_results": {"notes": ["Within 1.5 eV of the Fermi level the density of states, per eV and atom and averaged over about 0.1 eV, is highest (0.84) at the upper end of that range. Within 1.5 eV of the Fermi level it is lowest (0.28) at +0.85 eV."]}, "run_times": {"this_property": ["Our DFT code, r²SCAN single point with density of states (22 atoms, 165 k-points, 720-point k-mesh for the density of states): 2.4 min on 16 vCPUs (Intel Xeon)."]}}